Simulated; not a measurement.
{"reaction": "Pt(MeCp)(CH3)3 + BCl3 → Pt(MeCp)(CH3)2Cl + BCl2CH3", "what": "Exchange of ligands in the gas: CH3 on Pt changes places with Cl on the B of BCl3.", "abbreviations": {"MeCp": "methylcyclopentadienyl, C6H7"}, "about": "One reaction of two uncharged molecules in the gas. The first is a precursor for atomic layer or chemical vapour deposition, a fragment of one or the product of its earlier exchanges, and the other a co-reactant, etchant, by-product or radical that it may meet. Such reactions run where doses overlap, and are only analogues of those on a surface. The reaction was listed by rule, so the same pair may react faster in another way, and its molecules may never have been made. Each is taken as a monomer, though some, such as BH3 and many of Al's, dimerise. Formulas show which atoms are joined, and no multiple bonds.", "method": {"program": "PySCF 2.15.1, in Gaussian basis sets with density fitting. Elements beyond Kr have scalar-relativistic core potentials, and lighter ones no relativity.", "search": "The learned potential OrbMol-v2 searched each molecule's shapes, conformers and spins. It sought the path from random guesses with the bonds half made, and by drawing the free molecules together, and followed each saddle down on both sides. Isomers of one complex are taken to interconvert freely.", "structures": "The lowest few forms of each molecule and the lowest path's saddles were relaxed in ωB97X-D3(BJ), in def2-TZVP with def2-SVP on C and H. So were that path's intermediates, and the reactants' complex and the deepest one where the potential binds them by over 34 kJ/mol, in one whole spin. That functional also gave the harmonic vibrations (by finite differences), the dipoles, the Mayer bond orders and the Hirshfeld charges, whose free atoms are spherical, spin-restricted Hartree–Fock ones.", "energies": "Single points on those structures in def2-TZVPD, with no counterpoise correction. ωB97M-V is the main method, and each molecule has the spin that is lowest in it. Open shells are unrestricted, and so is a singlet saddle, pair's complex or molecule with a partly filled d shell, where ωB97X-D3(BJ) finds that lower. Those states were tested for stability only in that functional, from which the others start. The d⁰ molecules of Cr, Ru and Os were tested too, unless a doubt says otherwise, but are taken as open shells only where all four functionals prefer that by 8 kJ/mol or more, since exact exchange favours it. Other singlet molecules are restricted and untested. r²SCAN has no exact exchange, and usually puts barriers too low. Spin–orbit coupling is left out, but for the levels of free O, OH and halogen atoms, which are from separate first-order PBE0 runs in our DFT code.", "thermal_terms": "Ideal gases at 1 bar, of rigid rotors with unscaled harmonic vibrations, each in one conformer. The entropy of modes under about 100 cm⁻¹ is damped by Grimme's formula. All the methods share these terms.", "rates": "Transition-state theory from the free reactants over each saddle, with Eckart's tunnelling. That is in series with their meeting, as hard spheres 5 Å across, and with the products' parting, by detailed balance with such a meeting (or for a single product, with its falling apart at kT/h). They're forward rates, in the limit of high pressure, with any complex in a steady state. An error of 10 kJ/mol changes one eightfold at 300 °C. The shared entropies' error can be tenfold too, and isn't in the spread."}, "known_errors": ["Against measurements on small molecules, ωB97M-V missed three of our five marks. Its reaction enthalpies are off by 7 kJ/mol on average (8%) in 27 cases with no transition metal, which passed, and by 20 (24%) in 14 with one, which missed. Its 16 rates of abstraction are off threefold on average, which passed. Its 12 other rates are off twentyfold, and their changes between like cases by 106%, which missed. The worst are its only two of transition metals: Ti(NMe2)4 with NH3 is ten million times too slow, for no known reason, and Fe(CO)4 with H2, which changes spin, 20,000 times too fast. Its 20 activation energies are off by 7 kJ/mol (42%), which missed. In that order CCSD(T), which lacks that Ti case, is off by 6%, 16%, elevenfold, eightfold and 21%. Four more cases have no calculated rate. Nearly all the rates are of silanes and germanes, and none is of Mo, W, Ru, Rh or Ir, nor of an exchange between centres, a silylation, an addition to an oxo or a transfer of O.", "In 47 random cases with a rate, most of them small, a separate search from other random starts gave one over ten times higher in 1 (2%), by 300,000 times, and over ten times lower in 2.", "DFT refines only the potential's lowest saddle for a stage, unless that fails. "], "molecules": {"Pt(MeCp)(CH3)3": {"spin": "singlet", "reacting_bonds": ["Pt–C 2.05 Å, order 0.95"], "charges_e": ["Pt +0.49"], "dipole_D": 1.75, "symmetry_number": 1}, "BCl3": {"spin": "singlet", "reacting_bonds": ["B–Cl 1.74 Å, order 1.33"], "charges_e": ["B +0.16"], "dipole_D": 0.0, "symmetry_number": 6}, "Pt(MeCp)(CH3)2Cl": {"spin": "singlet", "reacting_bonds": ["Pt–Cl 2.32 Å, order 0.79"], "charges_e": ["Pt +0.49"], "dipole_D": 5.04, "symmetry_number": 1}, "BCl2CH3": {"spin": "singlet", "reacting_bonds": ["B–C 1.56 Å, order 1.21"], "charges_e": ["B +0.18"], "dipole_D": 1.52, "symmetry_number": 2}}, "reaction_enthalpy_at_298_K_kJ_mol": {"ωB97M-V": -15.0, "PW6B95-D3(BJ)": -16.7, "PBE0-D3(BJ)": -16.4, "r²SCAN-D4": -16.2, "range": "1.7 kJ/mol, 11% of their mean size", "signs": "agree"}, "of_which_zero_point_kJ_mol": 1.2, "reaction_entropy_at_298_K_J_mol_K": 11.9, "ωB97M-V_reaction_free_energy_at_1_bar_kJ_mol": {"100 °C": -19.4, "200 °C": -20.6, "300 °C": -21.8, "400 °C": -23.0}, "paths": [{"whole_spin": "singlet", "tries": 179, "path": "The lowest found. A lower one may exist.", "stages": [{"saddle_between": "the reactants' complex and the products' complex, by descents on the potential, whose saddle is like this one", "imaginary_mode_cm-1": "116i", "enthalpy_over_the_free_reactants_at_298_K_kJ_mol": {"ωB97M-V": 63.7, "PW6B95-D3(BJ)": 62.6, "PBE0-D3(BJ)": 62.3, "r²SCAN-D4": 63.1, "range": "1.4 kJ/mol, 2% of their mean size", "signs": "agree"}, "of_which_zero_point_kJ_mol": 5.1, "entropy_at_298_K_J_mol_K": -199.4, "parting": ["Pt–C 3.04 Å, order 0.13", "B–Cl 1.92 Å, order 0.88"], "forming": ["Pt–Cl 3.03 Å, order 0.27", "B–C 1.60 Å, order 1.10"], "charge_on_the_first_reactants_atoms_e": 0.56, "structure_Å": "Pt 0.00 0.00 0.00; C -0.34 -0.46 -1.97; H -0.61 -1.52 -2.08; H -1.17 0.17 -2.32; H 0.55 -0.25 -2.57; C 1.69 -1.11 -0.32; H 1.48 -2.04 -0.87; H 2.14 -1.33 0.66; H 2.39 -0.49 -0.89; C 1.16 2.53 -1.21; H 1.99 2.00 -1.69; H 0.30 1.83 -1.10; H 0.78 3.31 -1.90; C -1.40 -2.73 0.75; H -2.14 -3.18 1.42; H -0.44 -3.25 0.89; H -1.74 -2.89 -0.29; C -1.26 -1.27 1.05; C -2.17 -0.20 0.56; H -2.91 -0.33 -0.23; C -1.79 0.98 1.18; H -2.15 1.98 0.98; C -0.76 0.67 2.18; H -0.25 1.42 2.79; C -0.50 -0.69 2.16; H 0.23 -1.23 2.77; Cl 0.06 3.85 1.09; B 1.57 3.13 0.22; Cl 2.90 4.39 0.10; Cl 2.19 1.66 1.28"}], "lowest_complexes_found": [{"what": "the reactants' complex", "enthalpy_over_the_free_reactants_at_298_K_kJ_mol": {"ωB97M-V": -52.5, "PW6B95-D3(BJ)": -47.1, "PBE0-D3(BJ)": -56.6, "r²SCAN-D4": -56.1, "range": "9.5 kJ/mol, 18% of their mean size", "signs": "agree"}, "entropy_at_298_K_J_mol_K": -195.5, "parting": ["Pt–C 2.03 Å, order 0.97", "B–Cl 1.93 Å, order 0.92"], "forming": ["Pt–Cl 2.51 Å, order 0.33", "B–C 4.15 Å, order 0.00"], "other_bonds_between_the_two": ["Pt–Cl 2.59 Å, order 0.32", "C–B 1.63 Å, order 1.00"], "charge_on_the_first_reactants_atoms_e": 0.24}]}], "rates": {"°C": [100, 200, 300, 400], "log10_rate_constant_cm3_per_molecule_and_s": {"ωB97M-V": [-25.8, -23.7, -22.3, -21.3], "PW6B95-D3(BJ)": [-25.6, -23.5, -22.2, -21.2], "PBE0-D3(BJ)": [-25.5, -23.5, -22.1, -21.1], "r²SCAN-D4": [-25.7, -23.6, -22.2, -21.2], "range": [0.3, 0.2, 0.2, 0.2]}, "ωB97M-V_log10_chance_per_collision": [-16.1, -14.1, -12.7, -11.8], "ωB97M-V_limited_at_300_°C_by": "a saddle", "ωB97M-V_tunnelling_factor_at_the_highest_saddle": [1.0, 1.0, 1.0, 1.0]}, "doubts": ["Some of these results are doubtful; see the notes after them."], "notes_on_the_results": {"doubts": ["On the potential the singlet saddle's descent towards the reactants stops in a strained form, about 42 kJ/mol over them. The way between the two wasn't sought, so the barrier may be higher."]}, "run_times": ["search over shapes, conformers and spins, with the learned potential OrbMol-v2 (26 atoms): 144 s on 16 vCPUs (AMD EPYC).", "ωB97X-D3(BJ) relaxations and vibrations, and single points in four functionals, in PySCF, 2 runs (23 to 26 atoms): 2,424 to 3,207 s each on 8 vCPUs (AMD EPYC, Intel Xeon).", "search over shapes, conformers and spins, with the learned potential OrbMol-v2, 3 runs (4 to 23 atoms): 11 to 186 s each on 4 vCPUs (AMD EPYC).", "ωB97X-D3(BJ) relaxations and vibrations, and single points in four functionals, in PySCF, 2 runs (4 to 7 atoms): 66 to 125 s each on 4 vCPUs (AMD EPYC).", "search for a reaction's path, with the learned potential OrbMol-v2, 2 runs (30 atoms): 1,571 to 2,652 s each on 16 vCPUs (AMD EPYC).", "ωB97X-D3(BJ) saddle search and vibrations, and single points in four functionals, in PySCF (30 atoms): 6,274 s on 16 vCPUs (AMD EPYC).", "ωB97X-D3(BJ) relaxation of a complex, its vibrations, and single points in four functionals, in PySCF (30 atoms): 3,744 s on 16 vCPUs (AMD EPYC)."]}